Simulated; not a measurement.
{"material": "F-43m GaN(110) on F-43m CdTe(110)", "family": "junctions of semiconductors and insulators", "design": {"substrate": "CdTe", "film": "GaN F-43m", "fit": 1}, "method": "One abrupt interface between two stoichiometric slabs in vacuum, at 0 K, with the film strained to the substrate. Indices are on the axes of each space group's standard setting. Each crystal was relaxed beforehand in r²SCAN+rVV10 in VASP. The learned potential PET-MAD ranked its faces and endings, and with D3 chose the arrangement, and but for magnetic metals and some other magnets set the film's thinning and inner displacements and each slab's far face, which DFT holds as they are. r²SCAN+rVV10 in our DFT code (PAW, 480 eV, dipole correction) relaxed up to 6 Å on each side of the interface, and the same atoms of each slab alone, for up to three pairs of endings. The values are those of the pair with the highest work of separation less the cost of its two cuts, which is the potential's less what the bare slabs gain in DFT. Band edges are those of the unstrained bulk crystals in HSE06, plus any spin–orbit shift from r²SCAN in VASP, lined up by the atoms' potentials in each slab's middle, and followed to the interface along any field there.", "check_against_measurements": {"summary": "The valence offsets were compared with published measurements on 103 pairs, whatever face was measured, and the conduction offsets on 40, many of them derived from measured gaps. They were 0.91 and 0.93 eV off (root mean square). Half of the valence offsets were within 0.38 eV, but 19 missed by over 1 eV, and the worst by 3.9 eV. Sorted afterwards, those with a face that is said to be made neutral by a partly filled plane, or with a warning of a field, did no better than predicting no change, and those with a gap of over 6 eV were about 1.2 eV off. The work and the dipole are unchecked. About a fifth of the library was added after this comparison: most of its magnets, ordered alloys and semimetals, every crystal of over 24 atoms, and those with Pr, Nd or a noble gas.", "properties": {"valence offset": {"bar": "missed, with a mean error in a change of 0.92 eV, against a bar of 0.35 and 1.76 for predicting no change", "least_change_taken_as_resolved": "0.95 eV"}, "conduction offset": {"bar": "missed, with a mean error in a change of 0.70 eV, against a bar of 0.35 and 1.42 for predicting no change", "least_change_taken_as_resolved": "0.95 eV"}}}, "known_limit": "Our DFT code often warns that a k-mesh, which is shifted off Γ, lacks the crystal's symmetry. For 107 bulk crystals with that warning, the HSE06 gaps were within 0.1 eV of VASP's. Its effect on the slabs is untested.", "warnings": ["Nothing tests how far the two crystals would react in time, or whether this interface could be grown. Other faces, endings or oxygen contents can give very different values."], "substrate": {"formula": "CdTe", "space_group": "F-43m", "lattice_lengths_A": [6.527, 6.527, 6.527], "face": "(110)", "cells_in_the_ending": 1, "outer_planes_before_relaxing": "CdTe, CdTe at 2.3 Å", "on_the_relaxed_bare_face": "each element's outermost atom lies at a depth of 0.0 Å for Te and 0.8 Å for Cd", "hse06_gap_eV": 1.29, "r2scan_rvv10_gap_without_spin_orbit_coupling_eV": 1.17, "spin_orbit_coupling_included": true, "bare_ionisation_energy_eV": 5.45, "bare_electron_affinity_eV": 4.16}, "film": {"formula": "GaN", "space_group": "F-43m", "lattice_lengths_A": [4.497, 4.497, 4.497], "face": "(110)", "cells_in_the_ending": 1, "outer_planes_before_relaxing": "GaN, GaN at 1.6 Å", "on_the_relaxed_bare_face": "each element's outermost atom lies at a depth of 0.0 Å for N and 0.2 Å for Ga", "note": "The lattice lengths are the unstrained crystal's, and the bare levels the strained film's.", "hse06_gap_eV": 3.0, "r2scan_rvv10_gap_without_spin_orbit_coupling_eV": 2.14, "spin_orbit_coupling_included": true, "bare_ionisation_energy_eV": 6.69, "bare_electron_affinity_eV": 3.69}, "fit": "2 cells of GaN(110) on 1 of CdTe(110), with [001] along [1-10], in 30.1 Å² and 68 atoms; the film is strained by +2.6% and +2.6% in the plane and −1.1% along its normal", "values": {"valence_offset_eV": -1.07, "conduction_offset_eV": 0.65, "work_of_separation_J_per_m2": 0.89, "shortest_distance_across_A": 2.26, "interface_dipole_eV": 0.17, "alignment": "straddling (type I), with the lower conduction edge in CdTe and the higher valence edge in CdTe"}, "standard_errors": {}, "definitions": {"valence_offset_eV": "The film's valence edge less the substrate's.", "conduction_offset_eV": "The film's conduction edge less the substrate's.", "work_of_separation_J_per_m2": "The energy to part the interface into two relaxed slabs, with the film still strained.", "shortest_distance_across_A": "The shortest distance between an atom of the substrate and one of the film.", "interface_dipole_eV": "How far joining raises the film's levels against the substrate's, from where a common vacuum level puts them."}, "search": ["the learned potential PET-MAD, with D3's dispersion, relaxed 32 placings, and has a work of separation of 0.90 J/m² for this one", "CdTe ends, before relaxing and in one cell of its face, in CdTe, CdTe at 2.3 Å", "GaN ends, before relaxing and in one cell of its face, in GaN, GaN at 1.6 Å"], "other_endings": [], "bonding": "shortest distance across 2.26 Å (N–Cd, the film's atom first); contacts within 1.17 times their covalent radii and 0.7 Å of both atoms' shortest: N–Cd 3.3 per nm² at 2.26 Å, Ga–Te 3.3 per nm² at 2.65 Å", "structure": {"cell_A": [[4.615, 0.0, 0.0], [0.0, 6.527, 0.0], [0.0, 0.0, 53.76]], "symbols": "Cd Te Cd Te Cd Te Cd Te Cd Te Cd Te Cd Te Cd Te Cd Te Cd Te Ga N Ga N Ga N Ga N Ga N Ga N Ga N Ga N Ga N Ga N Ga N Ga N Ga N Ga N Ga N Ga N Ga N Ga N Ga N Ga N Ga N Ga N Ga N Ga N", "substrate_atoms": 20, "positions_from_the_learned_potential_A": [[2.3, 3.73, 7.49], [4.61, 5.04, 6.68], [4.61, 6.46, 9.1], [2.3, 1.58, 9.23], [2.31, 3.26, 11.49], [0.0, 4.9, 11.49], [0.0, 6.53, 13.8], [2.31, 1.63, 13.8], [2.31, 3.26, 16.11], [0.0, 4.9, 16.11], [0.0, 0.0, 18.41], [2.31, 1.63, 18.41], [2.31, 3.26, 20.72], [0.0, 4.9, 20.72], [0.0, 0.0, 23.03], [2.31, 1.63, 23.03], [2.32, 3.37, 25.24], [0.01, 4.93, 25.37], [0.08, 0.01, 27.67], [2.31, 1.6, 27.42], [1.05, 3.34, 46.87], [1.91, 4.97, 47.08], [3.15, 1.71, 45.59], [4.25, 3.34, 45.55], [0.83, 3.34, 43.95], [1.97, 1.71, 43.97], [3.13, 1.71, 42.4], [4.26, 3.34, 42.4], [0.82, 3.34, 40.83], [1.96, 1.71, 40.83], [3.13, 4.97, 39.26], [4.26, 3.34, 39.26], [0.82, 3.34, 37.69], [1.96, 4.97, 37.69], [3.13, 1.71, 36.12], [4.26, 3.34, 36.12], [0.82, 3.33, 34.56], [1.96, 1.71, 34.54], [3.14, 1.71, 32.98], [4.27, 3.34, 32.99], [0.83, 3.32, 31.39], [1.95, 1.71, 31.39], [3.21, 1.76, 29.9], [4.25, 3.35, 29.91], [1.05, 0.08, 46.87], [1.91, 1.71, 47.08], [3.15, 4.97, 45.59], [4.25, 0.08, 45.55], [0.83, 0.08, 43.95], [1.97, 4.97, 43.97], [3.13, 4.97, 42.4], [4.26, 0.08, 42.4], [0.82, 0.08, 40.83], [1.96, 4.97, 40.83], [3.13, 1.71, 39.26], [4.26, 0.08, 39.26], [0.82, 0.08, 37.69], [1.96, 1.71, 37.69], [3.13, 4.97, 36.12], [4.26, 0.08, 36.12], [0.82, 0.08, 34.55], [1.95, 4.97, 34.56], [3.14, 4.97, 33.03], [4.27, 0.08, 32.97], [0.84, 0.09, 31.38], [1.93, 4.97, 31.43], [3.34, 4.93, 30.14], [4.2, 0.06, 29.88]], "relaxed_positions_A": [[2.3, 3.73, 7.49], [4.61, 5.04, 6.68], [4.61, 6.46, 9.1], [2.3, 1.58, 9.23], [2.31, 3.26, 11.49], [0.0, 4.9, 11.49], [0.0, 6.53, 13.8], [2.31, 1.63, 13.8], [2.31, 3.26, 16.11], [0.0, 4.9, 16.11], [0.0, 0.0, 18.41], [2.31, 1.63, 18.41], [2.31, 3.26, 20.72], [0.0, 4.9, 20.72], [0.0, 0.0, 23.03], [2.31, 1.63, 23.03], [2.33, 3.36, 25.24], [0.02, 4.92, 25.36], [0.05, 0.02, 27.66], [2.29, 1.61, 27.43], [1.06, 3.34, 46.87], [1.91, 4.97, 47.08], [3.15, 1.71, 45.59], [4.25, 3.34, 45.55], [0.84, 3.34, 43.95], [1.97, 1.71, 43.98], [3.13, 1.71, 42.41], [4.27, 3.34, 42.41], [0.83, 3.34, 40.83], [1.96, 1.71, 40.83], [3.13, 4.97, 39.26], [4.27, 3.34, 39.26], [0.83, 3.34, 37.69], [1.96, 4.97, 37.69], [3.13, 1.71, 36.12], [4.27, 3.34, 36.12], [0.83, 3.33, 34.55], [1.96, 1.7, 34.55], [3.14, 1.71, 32.98], [4.27, 3.34, 33.0], [0.83, 3.32, 31.39], [1.95, 1.7, 31.4], [3.22, 1.76, 29.9], [4.25, 3.35, 29.91], [1.06, 0.07, 46.87], [1.91, 1.7, 47.08], [3.15, 4.97, 45.59], [4.25, 0.07, 45.55], [0.84, 0.07, 43.95], [1.97, 4.97, 43.98], [3.13, 4.97, 42.41], [4.27, 0.07, 42.41], [0.83, 0.07, 40.83], [1.96, 4.97, 40.83], [3.13, 1.71, 39.26], [4.27, 0.07, 39.26], [0.83, 0.07, 37.69], [1.96, 1.71, 37.69], [3.13, 4.97, 36.12], [4.27, 0.07, 36.12], [0.82, 0.08, 34.55], [1.95, 4.97, 34.56], [3.14, 4.97, 33.02], [4.27, 0.07, 32.97], [0.84, 0.09, 31.38], [1.93, 4.97, 31.43], [3.34, 4.93, 30.14], [4.21, 0.05, 29.87]], "largest_force_eV_per_A": 0.025}, "run_times": ["structure search with the learned potential PET-MAD and D3 (68 atoms): 149 s on 16 vCPUs (AMD EPYC).", "r²SCAN+rVV10 potentials and edges of a bulk crystal in our DFT code, 2 runs (2 atoms): 4 to 6 s each on 16 vCPUs (AMD EPYC).", "HSE06 band edges of a bulk crystal in our DFT code, 2 runs (2 atoms): 4 to 9 s each on 16 vCPUs (AMD EPYC).", "r²SCAN+rVV10 relaxation of a slab in our DFT code, 3 runs (20 to 68 atoms): 17 to 158 s each on 16 vCPUs (AMD EPYC).", "r²SCAN+rVV10 single point of a slab in our DFT code, 3 runs (20 to 68 atoms): 16 to 230 s each on 16 vCPUs (AMD EPYC, Intel Xeon)."]}